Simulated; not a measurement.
{"series": "Clusters of 6 atoms on bare Si(100), with buckled dimers (p(2×2))", "what_changes": "the metal", "about": "These values are gathered from the members' own records, and the series may have further members that aren't given here. A pair of members is compared in the methods that have both. The methods disagree on it if two put it in opposite orders, each by more than any stated margin, and it's otherwise too close to tell if one is within that margin. Signs are counted likewise. A percentage is null where the mean size is within the margin. Agreement between methods doesn't show that they're right.", "quantities": [{"quantity": "heaped less flat, for the whole cluster (positive if flat is lower), in eV", "methods_and_checks": ["Slab DFT in our DFT code, on the lowest flat and heaped clusters that a search with learned potentials and DFT found. Each semilocal method relaxed those, and any hybrid's or VASP's values are single points. A positive binding is a gain. One that breaks or much stretches a bond of the slab counts as reacted, and is used only where no other was found, or where most clusters react. A cluster is heaped if an atom sits on top of others, or stands over 1.2 Å above one and clearly further from the slab, so an upright one counts. Any other is called flat, and can be tilted, puckered or even three-dimensional. Either may be a saddle. This method missed our own marks against measurements. In r²SCAN+rVV10, dimers' binding on metals had a median error of 47% (0.09 eV; always guessing the measured median gives 34%), too strong in 6 of 14, with the right sign in 10 of 11 changes over 0.1 eV. Lone atoms' binding, nearly all on metals, had a median error of 26% (0.53 eV; always guessing the measured median gives 15%), too strong in 21 of 26, with the right sign in 48 of 62 changes over 0.1 eV. Whether the flat cluster of six is the lower gave the observed wetting in 50 of 59 pairs, and wrongly said 'wets' in 9 and 'does not wet' in 0, while guessing that metals alone are wetted gets 50. No nitride, silica or passivated face was among these. The search can miss a form's lowest cluster, and the slab, its mesh or a sheet's cell can be too small. A search of twice the effort from another seed, on 25 random pairs whose surface mostly stays intact, ended over 0.1 eV lower for 8 of 129 structures and as much higher for 1 (by at most 1.2 eV, or 11% of that one's binding against free atoms). It found 6 forms that the first hadn't, and missed 3. With a denser mesh (and a metal one layer thicker) or a wider sheet, the binding per atom of 12 clusters of four against free atoms moved by at most 0.09 eV (2%). Heaped less flat moved by at most 0.11 eV (10% of its mean size), but for one case whose new search missed the lowest heap, by 2.0 eV."], "members": [{"member": "Ag", "note": "In PBEsol its lone adatom is another, from a wider search. Its own record lists doubts.", "r²SCAN+rVV10": 0.88, "PBEsol": 0.56, "rev-vdW-DF2": 0.7, "HSE06+D3(BJ)": 0.99}, {"member": "Al", "note": "Its flat form's atoms differ in height by 1.3 Å, so that form isn't a level layer. In rev-vdW-DF2 its lone adatom is another, from a wider search. Its own record lists doubts.", "r²SCAN+rVV10": 0.98, "PBEsol": 0.89, "rev-vdW-DF2": 0.97, "HSE06+D3(BJ)": 0.93}, {"member": "Au", "note": "A reacted structure lies 0.6 eV lower in r²SCAN+rVV10. Its own record lists doubts.", "r²SCAN+rVV10": 0.96, "PBEsol": 1.06, "rev-vdW-DF2": 0.8, "HSE06+D3(BJ)": 0.97}, {"member": "Bi", "note": "In PBEsol its lone adatom is another, from a wider search. Its own record lists doubts.", "r²SCAN+rVV10": 0.73, "PBEsol": 0.7, "rev-vdW-DF2": 0.61, "HSE06+D3(BJ)": 0.65}, {"member": "Cu", "note": "Its heaped form reaches 2.8 Å deeper than the flat one, into the surface or a hollow of it, and so isn't a mound on top. In HSE06+D3(BJ) a structure is from another search. Its own record lists doubts.", "r²SCAN+rVV10": 0.36, "rev-vdW-DF2": 0.51, "HSE06+D3(BJ)": 0.46}, {"member": "In", "note": "Its flat form's atoms differ in height by 1.2 Å, so that form isn't a level layer. In rev-vdW-DF2 its lone adatom is another, from a wider search. Its own record lists doubts.", "r²SCAN+rVV10": 1.25, "PBEsol": 1.15, "rev-vdW-DF2": 1.15, "HSE06+D3(BJ)": 1.25}, {"member": "Mg", "note": "Its heaped form reaches 1.6 Å deeper than the flat one, into the surface or a hollow of it, and so isn't a mound on top. In PBEsol and rev-vdW-DF2 a structure is from another search. Its own record lists doubts.", "r²SCAN+rVV10": 1.03, "HSE06+D3(BJ)": 0.76}, {"member": "Mn", "note": "Its flat form's atoms differ in height by 1.9 Å, so that form isn't a level layer. In HSE06+D3(BJ) a structure is from another search. Its own record lists doubts.", "r²SCAN+rVV10": 0.92, "PBEsol": 1.0, "rev-vdW-DF2": 0.85, "HSE06+D3(BJ)": 0.78}, {"member": "Mo", "note": "Its flat form's atoms differ in height by 1.9 Å, so that form isn't a level layer. A reacted structure lies 1.0 eV lower in r²SCAN+rVV10. Its own record lists doubts.", "r²SCAN+rVV10": -0.07, "HSE06+D3(BJ)": -0.1}, {"member": "Nb", "note": "Its flat form's atoms differ in height by 2.0 Å, so that form isn't a level layer. A reacted structure lies 1.1 eV lower in r²SCAN+rVV10. In rev-vdW-DF2 its lone adatom is another, from a wider search. Its own record lists doubts.", "r²SCAN+rVV10": 0.27, "PBEsol": 0.26, "rev-vdW-DF2": 0.24, "HSE06+D3(BJ)": 0.25}, {"member": "Pd", "note": "Its flat form's atoms differ in height by 1.5 Å, so that form isn't a level layer. A reacted structure lies 0.9 eV lower in r²SCAN+rVV10. Its own record lists doubts.", "r²SCAN+rVV10": 0.49, "rev-vdW-DF2": 0.43, "HSE06+D3(BJ)": 0.31}, {"member": "Sb", "note": "In PBEsol and rev-vdW-DF2 its lone adatom is another, from a wider search. Its own record lists doubts.", "r²SCAN+rVV10": 0.67, "PBEsol": 0.64, "rev-vdW-DF2": 0.56, "HSE06+D3(BJ)": 0.57}, {"member": "Sn", "note": "Its flat form's atoms differ in height by 1.1 Å, so that form isn't a level layer. In rev-vdW-DF2 its lone adatom is another, from a wider search. Its own record lists doubts.", "r²SCAN+rVV10": 0.52, "PBEsol": 0.68, "rev-vdW-DF2": 0.74, "HSE06+D3(BJ)": 0.52}, {"member": "Ta", "note": "Its flat form's atoms differ in height by 2.0 Å, so that form isn't a level layer. A reacted structure lies 0.4 eV lower in r²SCAN+rVV10. In rev-vdW-DF2 its lone adatom is another, from a wider search. Its own record lists doubts.", "r²SCAN+rVV10": 0.5, "PBEsol": 0.31, "rev-vdW-DF2": 0.39, "HSE06+D3(BJ)": 0.49}, {"member": "Ti", "note": "Its flat form's atoms differ in height by 2.0 Å, so that form isn't a level layer. A reacted structure lies 0.4 eV lower in r²SCAN+rVV10. Its own record lists doubts.", "r²SCAN+rVV10": 1.27, "rev-vdW-DF2": 1.15, "HSE06+D3(BJ)": 0.98}, {"member": "W", "note": "Its flat form's atoms differ in height by 2.7 Å, so that form isn't a level layer. A reacted structure lies 2.1 eV lower in r²SCAN+rVV10. Its own record lists doubts.", "r²SCAN+rVV10": -1.84, "PBEsol": -1.52, "HSE06+D3(BJ)": -1.45}, {"member": "Zn", "note": "Its own record lists doubts.", "r²SCAN+rVV10": 1.17, "PBEsol": 1.38, "rev-vdW-DF2": 1.15, "HSE06+D3(BJ)": 1.05}], "agreement": {"margin": 0.05, "all methods": {"on_each_member's_sign": {"agree": 17, "disagree": 0}, "on_each_pair's_order": {"agree": 107, "disagree": 15, "too_close_to_tell": 14}}, "HSE06+D3(BJ) against r²SCAN+rVV10": {"on_each_member's_sign": {"agree": 17, "disagree": 0}, "on_each_pair's_order": {"agree": 116, "disagree": 5, "too_close_to_tell": 15}, "mean_difference": -0.04, "mean_absolute_difference_as_percent_of_the_mean_size": 13.7, "mean_absolute_difference_in_changes_between_members_as_percent_of_their_mean_size": 24.3}, "rev-vdW-DF2 against r²SCAN+rVV10": {"on_each_member's_sign": {"agree": 14, "disagree": 0}, "on_each_pair's_order": {"agree": 75, "disagree": 4, "too_close_to_tell": 12}, "mean_difference": -0.0514, "mean_absolute_difference_as_percent_of_the_mean_size": 13.3, "mean_absolute_difference_in_changes_between_members_as_percent_of_their_mean_size": 30.8}, "PBEsol against r²SCAN+rVV10": {"on_each_member's_sign": {"agree": 12, "disagree": 0}, "on_each_pair's_order": {"agree": 54, "disagree": 5, "too_close_to_tell": 7}, "mean_difference": 0.00833, "mean_absolute_difference_as_percent_of_the_mean_size": 15.3, "mean_absolute_difference_in_changes_between_members_as_percent_of_their_mean_size": 28.3}}}, {"quantity": "binding per atom, against lone adatoms, in eV", "methods_and_checks": ["Slab DFT in our DFT code, on the lowest flat and heaped clusters that a search with learned potentials and DFT found. Each semilocal method relaxed those, and any hybrid's or VASP's values are single points. A positive binding is a gain. One that breaks or much stretches a bond of the slab counts as reacted, and is used only where no other was found, or where most clusters react. A cluster is heaped if an atom sits on top of others, or stands over 1.2 Å above one and clearly further from the slab, so an upright one counts. Any other is called flat, and can be tilted, puckered or even three-dimensional. Either may be a saddle. This method missed our own marks against measurements. In r²SCAN+rVV10, dimers' binding on metals had a median error of 47% (0.09 eV; always guessing the measured median gives 34%), too strong in 6 of 14, with the right sign in 10 of 11 changes over 0.1 eV. Lone atoms' binding, nearly all on metals, had a median error of 26% (0.53 eV; always guessing the measured median gives 15%), too strong in 21 of 26, with the right sign in 48 of 62 changes over 0.1 eV. Whether the flat cluster of six is the lower gave the observed wetting in 50 of 59 pairs, and wrongly said 'wets' in 9 and 'does not wet' in 0, while guessing that metals alone are wetted gets 50. No nitride, silica or passivated face was among these. The search can miss a form's lowest cluster, and the slab, its mesh or a sheet's cell can be too small. A search of twice the effort from another seed, on 25 random pairs whose surface mostly stays intact, ended over 0.1 eV lower for 8 of 129 structures and as much higher for 1 (by at most 1.2 eV, or 11% of that one's binding against free atoms). It found 6 forms that the first hadn't, and missed 3. With a denser mesh (and a metal one layer thicker) or a wider sheet, the binding per atom of 12 clusters of four against free atoms moved by at most 0.09 eV (2%). Heaped less flat moved by at most 0.11 eV (10% of its mean size), but for one case whose new search missed the lowest heap, by 2.0 eV."], "members": [{"member": "Ag", "note": "In PBEsol its lone adatom is another, from a wider search. Its own record lists doubts.", "r²SCAN+rVV10": 0.21, "PBEsol": 0.25, "rev-vdW-DF2": 0.23, "HSE06+D3(BJ)": 0.24}, {"member": "Al", "note": "Its flat form's atoms differ in height by 1.3 Å, so that form isn't a level layer. In rev-vdW-DF2 its lone adatom is another, from a wider search. Its own record lists doubts.", "r²SCAN+rVV10": 0.46, "PBEsol": 0.39, "rev-vdW-DF2": 0.43, "HSE06+D3(BJ)": 0.56}, {"member": "Au", "note": "A reacted structure lies 0.6 eV lower in r²SCAN+rVV10. Its own record lists doubts.", "r²SCAN+rVV10": 0.12, "PBEsol": 0.2, "rev-vdW-DF2": 0.13, "HSE06+D3(BJ)": 0.17}, {"member": "Bi", "note": "In PBEsol its lone adatom is another, from a wider search. Its own record lists doubts.", "r²SCAN+rVV10": 0.54, "PBEsol": 0.54, "rev-vdW-DF2": 0.67, "HSE06+D3(BJ)": 0.66}, {"member": "Co", "note": "Its flat form's atoms differ in height by 1.8 Å, so that form isn't a level layer. Its heaped form reaches 1.0 Å deeper than the flat one, into the surface or a hollow of it, and so isn't a mound on top. The cluster that the energies use lies wholly beneath the slab's top layer, so they say nothing of how the metal binds to this surface or wets it. Its own record lists doubts.", "r²SCAN+rVV10": -0.62, "rev-vdW-DF2": -0.41, "HSE06+D3(BJ)": -0.55}, {"member": "Cu", "note": "In r²SCAN+rVV10 the lone adatom has sunk into the surface, while 6 of the 6 atoms of the cluster that the energies use lie over 1.5 Å higher. So its bindings against lone adatoms include the cost of bringing those up, and don't say how atoms bind when they meet on top of the surface. Its heaped form reaches 2.8 Å deeper than the flat one, into the surface or a hollow of it, and so isn't a mound on top. In HSE06+D3(BJ) a structure is from another search. Its own record lists doubts.", "r²SCAN+rVV10": 0.16, "PBEsol": -0.07, "rev-vdW-DF2": 0.29, "HSE06+D3(BJ)": 0.32}, {"member": "Fe", "note": "Its flat form's atoms differ in height by 2.4 Å, so that form isn't a level layer. The cluster that the energies use lies wholly beneath the slab's top layer, so they say nothing of how the metal binds to this surface or wets it. In rev-vdW-DF2 a structure is from another search. Its own record lists doubts.", "r²SCAN+rVV10": -0.7, "rev-vdW-DF2": -0.52}, {"member": "In", "note": "Its flat form's atoms differ in height by 1.2 Å, so that form isn't a level layer. In rev-vdW-DF2 its lone adatom is another, from a wider search. Its own record lists doubts.", "r²SCAN+rVV10": 0.34, "PBEsol": 0.19, "rev-vdW-DF2": 0.23, "HSE06+D3(BJ)": 0.41}, {"member": "Mg", "note": "Its heaped form reaches 1.6 Å deeper than the flat one, into the surface or a hollow of it, and so isn't a mound on top. In PBEsol and rev-vdW-DF2 a structure is from another search. Its own record lists doubts.", "r²SCAN+rVV10": -0.06, "PBEsol": 0.14, "rev-vdW-DF2": 0.05, "HSE06+D3(BJ)": 0.06}, {"member": "Mn", "note": "In r²SCAN+rVV10 the lone adatom has sunk into the surface, while 4 of the 6 atoms of the cluster that the energies use lie over 1.5 Å higher. So its bindings against lone adatoms include the cost of bringing those up, and don't say how atoms bind when they meet on top of the surface. Its flat form's atoms differ in height by 1.9 Å, so that form isn't a level layer. In HSE06+D3(BJ) a structure is from another search. Its own record lists doubts.", "r²SCAN+rVV10": -0.08, "PBEsol": -1.26, "rev-vdW-DF2": -0.74, "HSE06+D3(BJ)": 0.53}, {"member": "Mo", "note": "Its flat form's atoms differ in height by 1.9 Å, so that form isn't a level layer. A reacted structure lies 1.0 eV lower in r²SCAN+rVV10. Its own record lists doubts.", "r²SCAN+rVV10": 0.63, "PBEsol": 0.36, "HSE06+D3(BJ)": 0.87}, {"member": "Nb", "note": "Its flat form's atoms differ in height by 2.0 Å, so that form isn't a level layer. A reacted structure lies 1.1 eV lower in r²SCAN+rVV10. In rev-vdW-DF2 its lone adatom is another, from a wider search. Its own record lists doubts.", "r²SCAN+rVV10": 0.4, "PBEsol": 0.38, "rev-vdW-DF2": 0.52, "HSE06+D3(BJ)": 0.71}, {"member": "Pd", "note": "In r²SCAN+rVV10 the lone adatom has sunk into the surface, while 4 of the 6 atoms of the cluster that the energies use lie over 1.5 Å higher. So its bindings against lone adatoms include the cost of bringing those up, and don't say how atoms bind when they meet on top of the surface. Its flat form's atoms differ in height by 1.5 Å, so that form isn't a level layer. A reacted structure lies 0.9 eV lower in r²SCAN+rVV10. Its own record lists doubts.", "r²SCAN+rVV10": 0.2, "rev-vdW-DF2": 0.25, "HSE06+D3(BJ)": 0.08}, {"member": "Sb", "note": "In PBEsol and rev-vdW-DF2 its lone adatom is another, from a wider search. Its own record lists doubts.", "r²SCAN+rVV10": 0.57, "PBEsol": 0.48, "rev-vdW-DF2": 0.62, "HSE06+D3(BJ)": 0.68}, {"member": "Sn", "note": "Its flat form's atoms differ in height by 1.1 Å, so that form isn't a level layer. In rev-vdW-DF2 its lone adatom is another, from a wider search. Its own record lists doubts.", "r²SCAN+rVV10": 0.28, "PBEsol": 0.32, "rev-vdW-DF2": 0.32, "HSE06+D3(BJ)": 0.34}, {"member": "Ta", "note": "Its flat form's atoms differ in height by 2.0 Å, so that form isn't a level layer. A reacted structure lies 0.4 eV lower in r²SCAN+rVV10. In rev-vdW-DF2 its lone adatom is another, from a wider search. Its own record lists doubts.", "r²SCAN+rVV10": 0.42, "PBEsol": 0.43, "rev-vdW-DF2": 0.56, "HSE06+D3(BJ)": 0.67}, {"member": "Ti", "note": "Its flat form's atoms differ in height by 2.0 Å, so that form isn't a level layer. A reacted structure lies 0.4 eV lower in r²SCAN+rVV10. Its own record lists doubts.", "r²SCAN+rVV10": -0.15, "PBEsol": -0.1, "rev-vdW-DF2": -0.1, "HSE06+D3(BJ)": 0.16}, {"member": "W", "note": "Its flat form's atoms differ in height by 2.7 Å, so that form isn't a level layer. A reacted structure lies 2.1 eV lower in r²SCAN+rVV10. Its own record lists doubts.", "r²SCAN+rVV10": 0.73, "PBEsol": 0.62, "HSE06+D3(BJ)": 0.91}, {"member": "Zn", "note": "Its own record lists doubts.", "r²SCAN+rVV10": 0.28, "PBEsol": 0.27, "rev-vdW-DF2": 0.19, "HSE06+D3(BJ)": 0.3}], "agreement": {"margin": 0.04, "all methods": {"on_each_member's_sign": {"agree": 15, "disagree": 4}, "on_each_pair's_order": {"agree": 120, "disagree": 28, "too_close_to_tell": 21}}, "HSE06+D3(BJ) against r²SCAN+rVV10": {"on_each_member's_sign": {"agree": 15, "disagree": 3}, "on_each_pair's_order": {"agree": 123, "disagree": 13, "too_close_to_tell": 17}, "mean_difference": 0.149, "mean_absolute_difference_as_percent_of_the_mean_size": 46.9, "mean_absolute_difference_in_changes_between_members_as_percent_of_their_mean_size": 45.6}, "rev-vdW-DF2 against r²SCAN+rVV10": {"on_each_member's_sign": {"agree": 16, "disagree": 1}, "on_each_pair's_order": {"agree": 114, "disagree": 9, "too_close_to_tell": 13}, "mean_difference": 0.0206, "mean_absolute_difference_as_percent_of_the_mean_size": 38.1, "mean_absolute_difference_in_changes_between_members_as_percent_of_their_mean_size": 44.4}, "PBEsol against r²SCAN+rVV10": {"on_each_member's_sign": {"agree": 14, "disagree": 2}, "on_each_pair's_order": {"agree": 99, "disagree": 8, "too_close_to_tell": 13}, "mean_difference": -0.107, "mean_absolute_difference_as_percent_of_the_mean_size": 47.0, "mean_absolute_difference_in_changes_between_members_as_percent_of_their_mean_size": 86.7}}}, {"quantity": "energy per atom over the bulk metal, in eV", "methods_and_checks": ["Slab DFT in our DFT code, on the lowest flat and heaped clusters that a search with learned potentials and DFT found. Each semilocal method relaxed those, and any hybrid's or VASP's values are single points. A positive binding is a gain. One that breaks or much stretches a bond of the slab counts as reacted, and is used only where no other was found, or where most clusters react. A cluster is heaped if an atom sits on top of others, or stands over 1.2 Å above one and clearly further from the slab, so an upright one counts. Any other is called flat, and can be tilted, puckered or even three-dimensional. Either may be a saddle. This method missed our own marks against measurements. In r²SCAN+rVV10, dimers' binding on metals had a median error of 47% (0.09 eV; always guessing the measured median gives 34%), too strong in 6 of 14, with the right sign in 10 of 11 changes over 0.1 eV. Lone atoms' binding, nearly all on metals, had a median error of 26% (0.53 eV; always guessing the measured median gives 15%), too strong in 21 of 26, with the right sign in 48 of 62 changes over 0.1 eV. Whether the flat cluster of six is the lower gave the observed wetting in 50 of 59 pairs, and wrongly said 'wets' in 9 and 'does not wet' in 0, while guessing that metals alone are wetted gets 50. No nitride, silica or passivated face was among these. The search can miss a form's lowest cluster, and the slab, its mesh or a sheet's cell can be too small. A search of twice the effort from another seed, on 25 random pairs whose surface mostly stays intact, ended over 0.1 eV lower for 8 of 129 structures and as much higher for 1 (by at most 1.2 eV, or 11% of that one's binding against free atoms). It found 6 forms that the first hadn't, and missed 3. With a denser mesh (and a metal one layer thicker) or a wider sheet, the binding per atom of 12 clusters of four against free atoms moved by at most 0.09 eV (2%). Heaped less flat moved by at most 0.11 eV (10% of its mean size), but for one case whose new search missed the lowest heap, by 2.0 eV."], "members": [{"member": "Ag", "note": "In PBEsol its lone adatom is another, from a wider search. Its own record lists doubts.", "r²SCAN+rVV10": 0.18, "PBEsol": 0.17, "rev-vdW-DF2": 0.14}, {"member": "Al", "note": "Its flat form's atoms differ in height by 1.3 Å, so that form isn't a level layer. In rev-vdW-DF2 its lone adatom is another, from a wider search. Its own record lists doubts.", "r²SCAN+rVV10": 0.0, "PBEsol": 0.06, "rev-vdW-DF2": -0.08}, {"member": "Au", "note": "A reacted structure lies 0.6 eV lower in r²SCAN+rVV10. Its own record lists doubts.", "r²SCAN+rVV10": -0.05, "PBEsol": -0.05, "rev-vdW-DF2": -0.09}, {"member": "Co", "note": "Its flat form's atoms differ in height by 1.8 Å, so that form isn't a level layer. Its heaped form reaches 1.0 Å deeper than the flat one, into the surface or a hollow of it, and so isn't a mound on top. The cluster that the energies use lies wholly beneath the slab's top layer, so they say nothing of how the metal binds to this surface or wets it. Its own record lists doubts.", "r²SCAN+rVV10": 0.22, "rev-vdW-DF2": 0.04}, {"member": "Cu", "note": "Its heaped form reaches 2.8 Å deeper than the flat one, into the surface or a hollow of it, and so isn't a mound on top. In HSE06+D3(BJ) a structure is from another search. Its own record lists doubts.", "r²SCAN+rVV10": 0.42, "PBEsol": 0.37, "rev-vdW-DF2": 0.36}, {"member": "Fe", "note": "Its flat form's atoms differ in height by 2.4 Å, so that form isn't a level layer. The cluster that the energies use lies wholly beneath the slab's top layer, so they say nothing of how the metal binds to this surface or wets it. In rev-vdW-DF2 a structure is from another search. Its own record lists doubts.", "r²SCAN+rVV10": 0.71, "rev-vdW-DF2": 0.42}, {"member": "Mg", "note": "Its heaped form reaches 1.6 Å deeper than the flat one, into the surface or a hollow of it, and so isn't a mound on top. In PBEsol and rev-vdW-DF2 a structure is from another search. Its own record lists doubts.", "r²SCAN+rVV10": -0.35, "PBEsol": -0.28, "rev-vdW-DF2": -0.37}, {"member": "Mo", "note": "Its flat form's atoms differ in height by 1.9 Å, so that form isn't a level layer. A reacted structure lies 1.0 eV lower in r²SCAN+rVV10. Its own record lists doubts.", "r²SCAN+rVV10": 1.26, "PBEsol": 1.15}, {"member": "Nb", "note": "Its flat form's atoms differ in height by 2.0 Å, so that form isn't a level layer. A reacted structure lies 1.1 eV lower in r²SCAN+rVV10. In rev-vdW-DF2 its lone adatom is another, from a wider search. Its own record lists doubts.", "r²SCAN+rVV10": 0.61, "PBEsol": 0.58, "rev-vdW-DF2": 0.66}, {"member": "Pd", "note": "Its flat form's atoms differ in height by 1.5 Å, so that form isn't a level layer. A reacted structure lies 0.9 eV lower in r²SCAN+rVV10. Its own record lists doubts.", "r²SCAN+rVV10": -0.1, "rev-vdW-DF2": -0.11}, {"member": "Ta", "note": "Its flat form's atoms differ in height by 2.0 Å, so that form isn't a level layer. A reacted structure lies 0.4 eV lower in r²SCAN+rVV10. In rev-vdW-DF2 its lone adatom is another, from a wider search. Its own record lists doubts.", "r²SCAN+rVV10": 1.02, "PBEsol": 0.94, "rev-vdW-DF2": 0.99}, {"member": "Ti", "note": "Its flat form's atoms differ in height by 2.0 Å, so that form isn't a level layer. A reacted structure lies 0.4 eV lower in r²SCAN+rVV10. Its own record lists doubts.", "r²SCAN+rVV10": -0.06, "PBEsol": -0.06, "rev-vdW-DF2": 0.07}, {"member": "W", "note": "Its flat form's atoms differ in height by 2.7 Å, so that form isn't a level layer. A reacted structure lies 2.1 eV lower in r²SCAN+rVV10. Its own record lists doubts.", "r²SCAN+rVV10": 1.77, "PBEsol": 1.62}, {"member": "Zn", "note": "Its own record lists doubts.", "r²SCAN+rVV10": -0.1, "PBEsol": -0.08, "rev-vdW-DF2": -0.16}], "agreement": {"margin": 0.04, "all methods": {"on_each_member's_sign": {"agree": 11, "disagree": 2, "too_close_to_tell": 1}, "on_each_pair's_order": {"agree": 73, "disagree": 2, "too_close_to_tell": 10}}, "rev-vdW-DF2 against r²SCAN+rVV10": {"on_each_member's_sign": {"agree": 9, "disagree": 1, "too_close_to_tell": 2}, "on_each_pair's_order": {"agree": 55, "disagree": 2, "too_close_to_tell": 9}, "mean_difference": -0.0525, "mean_absolute_difference_as_percent_of_the_mean_size": 25.9, "mean_absolute_difference_in_changes_between_members_as_percent_of_their_mean_size": 24.3}, "PBEsol against r²SCAN+rVV10": {"on_each_member's_sign": {"agree": 10, "disagree": 0, "too_close_to_tell": 1}, "on_each_pair's_order": {"agree": 52, "disagree": 0, "too_close_to_tell": 3}, "mean_difference": -0.0255, "mean_absolute_difference_as_percent_of_the_mean_size": 10.0, "mean_absolute_difference_in_changes_between_members_as_percent_of_their_mean_size": 10.5}}}]}